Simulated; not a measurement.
{"formula": "Rb2HfTeS2", "space_group": "Cmcm", "property": "effective masses", "method": {"name": "r²SCAN+rVV10 without spin–orbit coupling or phonons, as the bare bands' conductivity masses, averaged over each edge's carriers at 300 K", "program": "The DFT code and BoltzTraP2 26.3.1", "known_error": "In our tests against HSE06 with spin–orbit coupling, r²SCAN's mean masses were 8% off for the electrons of 12 semiconductors and 13% off for the holes of nine, which were mostly too light."}, "notes": ["A carrier's mass is the harmonic mean over directions.", "The distance to the next band is the least at one k-point, among the states within 0.1 eV of the edge.", "Spin–orbit coupling on its heavy atoms can change the masses markedly.", "Coordinates of k are in the reciprocal axes of the conventional cell.", "The remaining notes are on the crystal's structure and ground state.", "The gap in r²SCAN+rVV10 is typically 20 to 30% too narrow, by our tests."], "structure": {"cell": {"a": 11.993, "b": 9.563, "c": 6.79}, "sites": [["Rb", "8g", 0.1664, 0.1834, 0.25], ["Hf", "4c", 0, 0.5712, 0.25], ["Te", "4c", 0, 0.8534, 0.25], ["S", "8e", 0.3585, 0, 0]], "relaxed_in": "r²SCAN+rVV10", "starting_structure": "a guess, made by putting other elements into another crystal's structure, and relaxing or resizing it with learned potentials"}, "values": {"electron_mass_mₑ": 0.7, "electron_masses_by_direction_mₑ": {"along c": 0.27, "along a": 2.0, "along b": 8.2}, "electron_density_of_states_mass_mₑ": 1.4, "effective_density_of_conduction_states_at_300_K_per_cm3": 3.9e+19, "conduction_bottom_at": "zone-boundary point k = (1, 0, 0)", "distance_to_the_next_conduction_band_eV": 0.73, "hole_mass_mₑ": 0.96, "hole_masses_by_direction_mₑ": {"along b": 0.48, "along c": 1.1, "along a": 12}, "hole_density_of_states_mass_mₑ": 1.6, "effective_density_of_valence_states_at_300_K_per_cm3": 5.2e+19, "valence_top_at": "zone-boundary point k = (1, 0, 0)", "distance_to_the_next_valence_band_eV": 0.22}, "ground_state": {"method": "r²SCAN+rVV10", "program": "dft", "energy_above_hull_meV_per_atom": 0, "magnetic_order": "none"}, "run_times": {"this_property": ["r²SCAN+rVV10 single point with band energies, 5 runs (12 atoms, 24 k-points): from 11 s (bands at 32 k-points) to 36 s (bands at 320 k-points) on 16 vCPUs (Intel Xeon), summing to 2.0 min.", "BoltzTraP2, band interpolation and Boltzmann transport (12 atoms, 3 bands, 390 irreducible k-points): 2 s on 4 vCPUs (AMD EPYC).", "Together these used 33 vCPU-minutes."]}}